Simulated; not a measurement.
{"property": "local vibrational modes of a defect", "host": "α-quartz SiO₂", "formula": "SiO2", "defect": "B on a site of Si paired with P on a site of Si", "symbol": "B_Si–P_Si", "charge": "+1", "space_group_of_the_host": "P3_221", "series": ["Local modes of B on a site of Si paired with another defect, in α-quartz SiO₂", "Local modes of B_Si–P_Si in α-quartz SiO₂, by charge", "Local modes of B_Si–P_Si(+1) across hosts"], "method": "Every value is calculated by DFT, and not measured, in the plane-wave PAW program VASP 6.6.1, and is in the meta-GGA r²SCAN unless it's under another method's name. The cell has 72 sites, on the lattice of r²SCAN in our DFT code, with one mean-value k-point, a cutoff of 500 eV and the PAW files B_GW, O_GW_new, P_GW and Si. Its charge has a uniform background, and its forces no correction for that. Each run began with a rough one in PBEsol, from neutral atoms, whose mismatch in charge can set off a BRMIX warning there. The form and spin that it starts from were the lowest at this charge in HSE06, in a search of many sites, shapes and spins in our DFT code, on an earlier build, in which this charge is stable for some Fermi levels. That leaves out states whose carrier spreads into the host's bands. Such a search misses a lower form in about 4% of cases. r²SCAN relaxed that start, and moved each light atom (P#2 and B#1) by ±0.02 Å along three axes. The other force constants began as the perfect supercell's in r²SCAN, with guessed springs for new bonds. Those that a local mode needs were then calculated, by further moves along it, until at least 95% of it lay along calculated moves. That analysis is by our own code. To compare methods, the screened hybrid HSE06 and the GGAs PBEsol and RPBE were each set to relax the defect in that cell, and to move it there along the highest of those modes, up to three (only the highest of a degenerate set), allowing for a small change in their shape. All keep that one lattice. Each method's own would change its values. There is no dispersion term, spin–orbit coupling, temperature or zero-point expansion of the lattice.", "lab_check": "For modes of heavier atoms, r²SCAN passed a check against 45 measured lines in semiconductors, with none in an oxide. It found no mode for one. Its harmonic values of the rest were 2.0% off on average and 9% at worst, and its changes between defects in one host were 8% off, with the right sign in 269 of the 270 that were over 3%. HSE06 was about 2% off, and PBEsol and RPBE 3 to 4% too low. Over both H and heavier atoms, 45 isotope shifts were 4.6% off. Most of the measured lines were read in abstracts, reviews and tables, and no mode in a gap of the host's bands was among them.", "known_error": "In 95 defects in oxides, nitrides and other crystals with wide gaps, a cell of about twice this size changed local modes by 0.5% on average and 2.6% at most, but for one that relaxed otherwise. A 2×2×2 k-mesh changed those of about 120 defects by 0.2% on average and 3% at most. Harder PAW files at 950 eV changed 115 defects' modes by 0.5% on average and 7% at most. Moving every atom changed three defects' by at most 0.2%. A mode near a band's edge can count as local in one cell and not in another, and one can be missed if it's weakly localised, above all in a gap, or if it lies mostly on a displaced neighbour. Under 1,000 cm⁻¹ HSE06's values, which come from its forces, are now and then rough. ", "definitions": "A local mode here lies outside the perfect crystal's phonon bands (over 1% above their top, or in a gap and 2.5% clear of them), and has at least 30% of its kinetic energy on the light atoms and their neighbours. The defect's other atoms may have modes of their own, which are given apart, and only where they were calculated and lie over 2% above the bands. The point group is that of the atoms within about 3 Å of the defect, to 0.05 Å. Modes that it makes degenerate are given as one, at their mean, since the cell's shape and its k-points can split them, and can lower the point group too. Wavenumbers are harmonic unless they're called anharmonic, and are for each element's commonest isotope. Whether a mode shows in infrared absorption or Raman scattering isn't calculated. A light atom's force constants and own wavenumbers are with every other atom held, along its three principal axes, and aren't lines of a spectrum. Its quartiles are those of the wavenumbers among which its kinetic energy along that axis is shared once all atoms move. Inside the host's bands these are rough, since they rest mostly on the perfect crystal's force constants, and are no sharp lines. A small v is a vacancy.", "notes": ["HSE06 has no value for a mode that may mix strongly with others in that method, or that it found unstable."], "structure_in_r²SCAN": {"shape": "One B lies on a 4-fold site of Si, with 4 O at 1.43 to 1.54 Å. One P lies on a 4-fold site of Si, with 4 O at 1.51 to 1.55 Å. Those two atoms are 2.91 Å apart.", "point_group": "C1", "atoms_Å": {"B#1": "0.000 0.000 0.000", "P#2": "2.372 -0.173 1.686", "O#3": "-0.911 -0.401 1.028", "O#4": "-0.342 1.232 -0.661", "O#5": "0.088 -1.034 -1.012", "O#6": "1.391 0.243 0.619", "O#7": "1.970 -1.484 2.381", "O#8": "3.760 -0.443 1.073", "O#9": "2.496 0.924 2.772", "Si#10": "1.045 -2.161 -1.730", "Si#11": "-1.313 1.949 -1.768"}, "largest_force_left_eV/Å": 0.008}, "electrons_in_r²SCAN": {"net_spin_μB": 1, "moments_in_the_atoms'_spheres_μB": {"O#3": 0.19, "O#4": 0.25, "O#5": 0.28}, "least_gap_within_one_spin_at_the_k_point_eV": 0.43, "energies_of_other_net_spins_above_it_unrelaxed_eV": {"3 μB": 7.08}}, "top_of_the_host's_phonon_bands_in_r²SCAN": "1226 cm⁻¹, from the force constants of a perfect cell of 144 sites. Those lack the long-range field of the longest longitudinal optical waves, which may lie higher, or in a gap. Without that field a gap among the optical bands can also close, and a mode in it then isn't listed.", "local_modes": [{"r²SCAN_wavenumber_cm⁻¹": 1000, "degeneracy": 1, "lies": "in the gap between the host's phonon bands, from 861 to 1062 cm⁻¹", "shares_of_its_kinetic_energy": {"O#4": 0.44, "B#1": 0.16, "O#3": 0.1, "O#5": 0.08, "Si#11": 0.08, "P#2": 0.03, "O#6": 0.03}, "moves_for_a_longest_of_1": {"B#1": "0.31 -0.63 -0.16", "P#2": "0.13 -0.03 0.13", "O#3": "-0.38 -0.06 0.27", "O#4": "-0.43 0.66 -0.61", "O#5": "-0.14 0.32 0.26", "O#6": "-0.16 0.06 -0.19", "O#9": "-0.02 -0.08 -0.06", "Si#10": "0.06 -0.13 -0.06", "Si#11": "0.15 -0.14 0.24"}, "changes_of_bonds_with_those_moves": {"P#2–O#6": 0.44, "P#2–O#8": -0.11, "P#2–O#9": -0.19, "B#1–O#3": 0.59, "B#1–O#4": 1.49, "B#1–O#5": -1.0, "B#1–O#6": -0.32}, "isotopes_in_r²SCAN": [{"change": "¹⁰B in place of ¹¹B at B#1", "wavenumber_cm⁻¹": 1010, "shift_cm⁻¹": 10.0}, {"change": "¹⁸O in place of ¹⁶O at O#4", "wavenumber_cm⁻¹": 966, "shift_cm⁻¹": -33.9}], "by_method_cm⁻¹": {"r²SCAN": 1000, "PBEsol": 1013, "RPBE": 976}, "methods'_range_as_%_of_their_mean": 3.7}, {"r²SCAN_wavenumber_cm⁻¹": 994, "degeneracy": 1, "lies": "in the gap between the host's phonon bands, from 861 to 1062 cm⁻¹", "shares_of_its_kinetic_energy": {"O#5": 0.55, "B#1": 0.1, "Si#10": 0.09, "O#4": 0.08, "P#2": 0.04, "O#6": 0.04, "O#3": 0.03}, "moves_for_a_longest_of_1": {"B#1": "-0.04 0.28 0.44", "P#2": "0.13 -0.02 0.13", "O#3": "-0.15 0.00 0.15", "O#4": "-0.14 0.28 -0.21", "O#5": "0.34 -0.74 -0.58", "O#6": "-0.17 0.07 -0.18", "O#7": "0.02 0.04 -0.02", "O#8": "-0.05 0.00 0.04", "O#9": "-0.02 -0.08 -0.07", "Si#10": "-0.12 0.25 0.13", "Si#11": "0.05 -0.04 0.08"}, "changes_of_bonds_with_those_moves": {"P#2–O#6": 0.44, "P#2–O#8": -0.13, "P#2–O#9": -0.19, "B#1–O#4": 0.33, "B#1–O#5": 1.46, "B#1–O#6": -0.4}, "isotopes_in_r²SCAN": [{"change": "¹⁰B in place of ¹¹B at B#1", "wavenumber_cm⁻¹": 997, "shift_cm⁻¹": 3.1}, {"change": "¹⁸O in place of ¹⁶O at O#5", "wavenumber_cm⁻¹": 958, "shift_cm⁻¹": -35.8}], "by_method_cm⁻¹": {"r²SCAN": 994, "HSE06": 1020, "PBEsol": 989, "RPBE": 958}, "methods'_range_as_%_of_their_mean": 6.3}], "light_atoms_in_r²SCAN": [{"atom": "P#2", "neighbours_Å": {"O#6": 1.508, "O#7": 1.538, "O#8": 1.542, "O#9": 1.549}, "principal_axes": [{"axis": "-0.68 0.22 -0.70", "force_constant_eV/Å²": 71.8, "own_wavenumber_cm⁻¹": 794, "quartiles_cm⁻¹": [380, 590, 1160]}, {"axis": "-0.68 -0.53 0.50", "force_constant_eV/Å²": 64.5, "own_wavenumber_cm⁻¹": 752, "quartiles_cm⁻¹": [390, 720, 830]}, {"axis": "0.26 -0.82 -0.52", "force_constant_eV/Å²": 59.0, "own_wavenumber_cm⁻¹": 720, "quartiles_cm⁻¹": [300, 740, 810]}]}, {"atom": "B#1", "neighbours_Å": {"O#3": 1.431, "O#4": 1.439, "O#5": 1.45, "O#6": 1.542}, "principal_axes": [{"axis": "-0.78 -0.20 0.59", "force_constant_eV/Å²": 21.1, "own_wavenumber_cm⁻¹": 722, "quartiles_cm⁻¹": [540, 660, 770]}, {"axis": "0.57 -0.60 0.56", "force_constant_eV/Å²": 19.9, "own_wavenumber_cm⁻¹": 701, "quartiles_cm⁻¹": [550, 660, 750]}, {"axis": "0.25 0.78 0.58", "force_constant_eV/Å²": 18.0, "own_wavenumber_cm⁻¹": 667, "quartiles_cm⁻¹": [530, 630, 730]}]}], "bonds_by_method_Å": {"mean from P#2 to O#6, O#7, O#8 and O#9": {"r²SCAN": 1.534, "HSE06": 1.53, "PBEsol": 1.544, "RPBE": 1.553}, "mean from B#1 to O#3, O#4 and O#5": {"r²SCAN": 1.44, "HSE06": 1.44, "PBEsol": 1.444, "RPBE": 1.453}}, "host_crystal": {"primitive_cell_Å": ["4.9192 0.0000 0.0000", "-2.4596 4.2602 0.0000", "0.0000 0.0000 5.4160"], "supercell_matrices": {"72 sites": [[-1, -2, -1], [1, 2, -1], [2, 0, -1]]}}, "run_times": ["r²SCAN relaxation, force constants and local modes, in VASP, in the small cell (72 atoms): 7,245 s on 16 vCPUs (AMD EPYC).", "HSE06 relaxation and displacements, in VASP, in the small cell (72 atoms): 3,755 s on 32 vCPUs (AMD EPYC).", "PBEsol relaxation and displacements, in VASP, in the small cell (72 atoms): 742 s on 16 vCPUs (AMD EPYC).", "RPBE relaxation and displacements, in VASP, in the small cell (72 atoms): 915 s on 16 vCPUs (AMD EPYC).", "r²SCAN single point at another spin, in VASP, in the small cell (72 atoms): 186 s on 16 vCPUs (AMD EPYC)."]}